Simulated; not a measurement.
{"formula": "Ca4AlGe3", "space_group": "Pmm2", "property": "plasma frequency and Fermi velocity", "method": {"name": "r²SCAN", "program": "The DFT code and BoltzTraP2 26.3.1", "known_error": "In our tests on 28 metals, its plasma frequencies missed the measured ones by 13% in the median and were mostly too high, most of all in the magnets Fe and FeSn, at 1.7 and 2.6 times the measured."}, "notes": ["BoltzTraP2 interpolated the bands from 456 irreducible k-points. The sums over the Fermi surface are at 300 K, without spin–orbit coupling. The plasma frequency is Drude's, unscreened. All electrons are taken to have one mean free path λ, which isn't calculated. Correlations that make electrons heavier are left out."], "values": {"plasma_frequency_eV": 2.43, "rms_fermi_velocity_1e5_m_per_s": 4.96, "resistivity_times_mean_free_path_1e-16_ohm_m2": 43.8, "lowest_plasma_frequency_eV": 0.84, "highest_plasma_frequency_eV": 3.47, "resistivity_times_mean_free_path_along_best_axis_1e-16_ohm_m2": 22.4, "resistivity_times_mean_free_path_along_worst_axis_1e-16_ohm_m2": 239}, "structure": {"cell": {"a": 4.095, "b": 4.558, "c": 10.928}, "sites": [["Ca", "1a", 0, 0, 0], ["Ca", "1b", 0, 0.5, 0.4903], ["Ca", "1c", 0.5, 0, 0.2687], ["Ca", "1d", 0.5, 0.5, 0.772], ["Al", "1a", 0, 0, 0.6972], ["Ge", "1b", 0, 0.5, 0.2065], ["Ge", "1c", 0.5, 0, 0.5555], ["Ge", "1d", 0.5, 0.5, 0.0604]], "relaxed_in": "r²SCAN", "starting_structure": "a guess, made by putting other elements into a structure that a learned potential had relaxed, and scaling its cell"}, "ground_state": {"method": "r²SCAN", "program": "dft", "energy_above_hull_meV_per_atom": 15, "magnetic_order": "none"}, "notes_on_the_results": {"notes": ["The plasma frequency is 3.47 eV along b, 2.21 along a and 0.84 along c, with a root mean square of 2.43. On their own k-mesh, these sums have 0.23 states per eV and atom at the Fermi level.", "The resistivity times λ is 22.4 × 10⁻¹⁶ Ω m² along b, 51.0 along a and 239 along c, with a harmonic mean of 43.8."]}, "run_times": {"this_property": ["r²SCAN single point with band energies (8 atoms, 240 k-points, bands at 72 k-points): 25 s on 4 vCPUs (AMD EPYC).", "r²SCAN single point with band energies, 4 runs (8 atoms, 240 k-points): from 11 s (bands at 189 k-points) to 17 s (bands at 456 k-points) on 16 vCPUs (AMD EPYC), summing to 60 s.", "BoltzTraP2, band interpolation and Boltzmann transport, 3 runs (8 atoms, 4 bands): from 3 s (72 irreducible k-points) to 5 s (456 irreducible k-points) on 4 vCPUs (AMD EPYC), summing to 11 s.", "Together these used 18 vCPU-minutes."]}}